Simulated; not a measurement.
{"material": "P-3m1 PtS₂(0001) on P-62m CaAgP(0001)", "family": "junctions of semiconductors and insulators", "design": {"substrate": "CaAgP", "film": "PtS2", "fit": 1}, "method": "One abrupt interface between two stoichiometric slabs in vacuum, at 0 K, with the film strained to the substrate. Indices are on the axes of each space group's standard setting. Each crystal was relaxed beforehand in r²SCAN+rVV10 in VASP. The learned potential PET-MAD ranked its faces and endings, and with D3 chose the arrangement, and but for magnetic metals and some other magnets set the film's thinning and inner displacements and each slab's far face, which DFT holds as they are. r²SCAN+rVV10 in our DFT code (PAW, 480 eV, dipole correction) relaxed up to 6 Å on each side of the interface, and the same atoms of each slab alone, for up to three pairs of endings. The values are those of the pair with the highest work of separation less the cost of its two cuts, which is the potential's less what the bare slabs gain in DFT. Band edges are those of the unstrained bulk crystals in HSE06, plus any spin–orbit shift from r²SCAN in VASP, lined up by the atoms' potentials in each slab's middle, and followed to the interface along any field there.", "check_against_measurements": {"summary": "The valence offsets were compared with published measurements on 103 pairs, whatever face was measured, and the conduction offsets on 40, many of them derived from measured gaps. They were 0.91 and 0.93 eV off (root mean square). Half of the valence offsets were within 0.38 eV, but 19 missed by over 1 eV, and the worst by 3.9 eV. Sorted afterwards, those with a face that is said to be made neutral by a partly filled plane, or with a warning of a field, did no better than predicting no change, and those with a gap of over 6 eV were about 1.2 eV off. The work and the dipole are unchecked. About a fifth of the library was added after this comparison: most of its magnets, ordered alloys and semimetals, every crystal of over 24 atoms, and those with Pr, Nd or a noble gas.", "properties": {"valence offset": {"bar": "missed, with a mean error in a change of 0.92 eV, against a bar of 0.35 and 1.76 for predicting no change", "least_change_taken_as_resolved": "0.95 eV"}, "conduction offset": {"bar": "missed, with a mean error in a change of 0.70 eV, against a bar of 0.35 and 1.42 for predicting no change", "least_change_taken_as_resolved": "0.95 eV"}}}, "warnings": ["Nothing tests how far the two crystals would react in time, or whether this interface could be grown. Other faces, endings or oxygen contents can give very different values."], "caution": "Some of these results are doubtful; see the notes after them.", "substrate": {"formula": "CaAgP", "space_group": "P-62m", "lattice_lengths_A": [7.004, 7.004, 4.173], "face": "(0001)", "cells_in_the_ending": 2, "outer_planes_before_relaxing": "Ca₃P, Ag₆P₄ at 2.1 Å", "on_the_relaxed_bare_face": "each element's outermost atom lies at a depth of 0.0 Å for P, 0.3 Å for Ca and 2.1 Å for Ag", "hse06_gap_eV": 0.14, "r2scan_rvv10_gap_without_spin_orbit_coupling_eV": 0.08, "spin_orbit_coupling_included": true, "bare_ionisation_energy_eV": 2.25, "bare_electron_affinity_eV": 2.11}, "film": {"formula": "PtS2", "space_group": "P-3m1", "lattice_lengths_A": [3.556, 3.556, 5.094], "face": "(0001)", "cells_in_the_ending": 1, "outer_planes_before_relaxing": "S, Pt at 1.2 Å, S at 2.5 Å", "on_the_relaxed_bare_face": "each element's outermost atom lies at a depth of 0.0 Å for S and 1.3 Å for Pt", "note": "The lattice lengths are the unstrained crystal's, and the bare levels the strained film's.", "hse06_gap_eV": 1.2, "r2scan_rvv10_gap_without_spin_orbit_coupling_eV": 0.73, "spin_orbit_coupling_included": true, "bare_ionisation_energy_eV": 5.94, "bare_electron_affinity_eV": 4.74}, "fit": "8 cells of PtS₂(0001) on 2 of CaAgP(0001), with [11-20] along [2-1-10], in 85.0 Å² and 228 atoms; the film is strained by −1.5% and −1.5% in the plane and +2.3% along its normal", "values": {"valence_offset_eV": -1.11, "conduction_offset_eV": -0.05, "work_of_separation_J_per_m2": 0.71, "shortest_distance_across_A": 2.81, "interface_dipole_eV": 2.58, "alignment": "between types I and II, as the two conduction edges are nearly level"}, "standard_errors": {"valence_offset_eV": 0.2, "conduction_offset_eV": 0.2, "interface_dipole_eV": 0.2}, "definitions": {"valence_offset_eV": "The film's valence edge less the substrate's.", "conduction_offset_eV": "The film's conduction edge less the substrate's.", "work_of_separation_J_per_m2": "The energy to part the interface into two relaxed slabs, with the film still strained.", "shortest_distance_across_A": "The shortest distance between an atom of the substrate and one of the film.", "interface_dipole_eV": "How far joining raises the film's levels against the substrate's, from where a common vacuum level puts them.", "standard_errors": "Rough allowances for tied endings, a field in a slab, charge in r²SCAN's bands or a semimetal's gap on the k-mesh. They aren't statistical, and leave out the method's own error."}, "search": ["the learned potential PET-MAD, with D3's dispersion, relaxed 32 placings, and has a work of separation of 1.02 J/m² for this one", "CaAgP(0001) is made neutral by a partly filled outer plane, and ends, before relaxing and in 2 cells of its face, in Ca₃P, Ag₆P₄ at 2.1 Å", "PtS₂ ends, before relaxing and in one cell of its face, in S, Pt at 1.2 Å, S at 2.5 Å"], "other_endings": [], "bonding": "shortest distance across 2.81 Å (S–Ca, the film's atom first); contacts within 1.17 times their covalent radii and 0.7 Å of both atoms' shortest: S–Ca 8.2 per nm² at 2.81–3.19 Å", "structure": {"cell_A": [[-3.502, 6.066, 0.0], [-10.506, -6.066, 0.0], [0.0, 0.0, 64.0]], "symbols": "Ca Ca P Ca Ag Ag Ag P P Ag Ag Ag P P Ca Ca Ca P Ca Ca Ca P Ag Ag Ag P P Ag Ag Ag P P Ca Ca Ca P Ca Ca Ca P Ag Ag Ag P P Ag Ag Ag P P Ca Ca Ca P Ca Ca Ca P Ag Ag Ag P P Ag Ag Ag P P Ca Ca Ca P Ca Ca Ca P Ag Ag Ag P P Ag Ag Ag P P Ca Ca Ca P Ca Ca Ca P Ag Ag Ag P P Ag Ag Ag P P Ca Ca Ca P S Pt S S Pt S S Pt S S Pt S S Pt S S Pt S S Pt S S Pt S S Pt S S Pt S S Pt S S Pt S S Pt S S Pt S S Pt S S Pt S S Pt S S Pt S S Pt S S Pt S S Pt S S Pt S S Pt S S Pt S S Pt S S Pt S S Pt S S Pt S S Pt S S Pt S S Pt S S Pt S S Pt S S Pt S S Pt S S Pt S S Pt S S Pt S S Pt S S Pt S", "substrate_atoms": 108, "positions_from_the_learned_potential_A": [[-1.36, 2.35, 7.0], [-5.05, 3.7, 7.0], [-13.96, -0.08, 6.68], [-11.18, 0.16, 7.01], [-13.14, -1.5, 8.85], [-1.81, -0.0, 8.89], [-6.12, 1.55, 9.02], [-7.01, 4.03, 8.89], [-3.53, 2.02, 8.78], [-6.05, -1.65, 8.9], [-8.79, 0.01, 9.02], [-9.6, -4.5, 8.88], [-10.49, -2.0, 8.78], [-10.49, 2.02, 8.89], [-1.46, 2.53, 10.92], [-4.09, -0.02, 10.91], [-4.94, 3.59, 10.95], [-0.02, 0.03, 10.94], [-8.45, 2.49, 10.95], [-11.15, 0.01, 10.95], [-8.45, -2.53, 10.91], [-6.97, -0.05, 10.83], [-13.13, -1.52, 13.0], [-1.76, 0.0, 13.0], [-6.12, 1.52, 13.0], [-7.0, 4.04, 13.0], [-3.5, 2.02, 13.0], [-6.12, -1.52, 13.0], [-8.76, 0.0, 13.0], [-9.63, -4.54, 13.0], [-10.51, -2.02, 13.0], [-7.0, -4.04, 13.0], [-1.44, 2.5, 15.09], [-4.11, -0.0, 15.09], [-4.95, 3.56, 15.09], [0.0, 0.0, 15.09], [-8.45, 2.5, 15.09], [-11.12, -0.0, 15.09], [-8.45, -2.5, 15.09], [-7.0, -0.0, 15.09], [-13.13, -1.52, 17.18], [-1.76, 0.0, 17.18], [-6.12, 1.52, 17.18], [-7.0, 4.04, 17.18], [-3.5, 2.02, 17.18], [-6.12, -1.52, 17.18], [-8.76, 0.0, 17.18], [-9.63, -4.54, 17.18], [-10.51, -2.02, 17.18], [-7.0, -4.04, 17.18], [-1.44, 2.5, 19.26], [-4.11, -0.0, 19.26], [-4.95, 3.56, 19.26], [0.0, 0.0, 19.26], [-8.45, 2.5, 19.26], [-11.12, -0.0, 19.26], [-8.45, -2.5, 19.26], [-7.0, -0.0, 19.26], [-13.13, -1.52, 21.35], [-1.76, 0.0, 21.35], [-6.12, 1.52, 21.35], [-7.0, 4.04, 21.35], [-3.5, 2.02, 21.35], [-6.12, -1.52, 21.35], [-8.76, 0.0, 21.35], [-9.63, -4.54, 21.35], [-10.51, -2.02, 21.35], [-7.0, -4.04, 21.35], [-1.44, 2.5, 23.44], [-4.11, -0.0, 23.44], [-4.95, 3.56, 23.44], [0.0, 0.0, 23.44], [-8.45, 2.5, 23.44], [-11.12, -0.0, 23.44], [-8.45, -2.5, 23.44], [-7.0, -0.0, 23.44], [-13.13, -1.52, 25.52], [-1.76, 0.0, 25.52], [-6.12, 1.52, 25.52], [-7.0, 4.04, 25.52], [-3.5, 2.02, 25.52], [-6.12, -1.52, 25.52], [-8.76, 0.0, 25.52], [-9.63, -4.54, 25.52], [-10.51, -2.02, 25.52], [-7.0, -4.04, 25.52], [-11.94, -3.57, 27.59], [-4.17, 0.01, 27.62], [-4.95, 3.54, 27.63], [-13.98, -0.05, 27.71], [-8.44, 2.5, 27.66], [-11.09, -0.01, 27.63], [-8.43, -2.45, 27.61], [-7.02, 0.02, 27.54], [-13.02, -1.66, 29.68], [-1.8, 0.02, 29.5], [-6.01, 1.71, 29.85], [-3.49, -1.97, 29.73], [-3.46, 2.04, 29.6], [-6.1, -1.54, 29.7], [-8.91, -0.01, 29.79], [-9.61, -4.49, 29.5], [-10.51, -2.04, 29.62], [-7.05, -4.04, 29.69], [-4.02, 0.24, 31.69], [-8.47, 2.42, 31.67], [-8.63, -2.46, 31.7], [-6.97, 0.01, 31.46], [-5.19, -2.83, 57.32], [-8.69, 1.22, 56.05], [-6.94, 2.23, 54.8], [-5.19, -2.81, 52.13], [-8.69, 1.23, 50.87], [-6.94, 2.24, 49.62], [-5.19, -2.81, 46.92], [-8.69, 1.23, 45.66], [-6.94, 2.24, 44.41], [-5.19, -2.81, 41.71], [-8.69, 1.23, 40.45], [-6.94, 2.24, 39.2], [-5.19, -2.83, 36.51], [-8.69, 1.24, 35.23], [-6.92, 2.27, 34.02], [-5.19, 3.24, 57.32], [-5.19, 1.22, 56.05], [-3.44, 2.23, 54.8], [-5.19, 3.25, 52.13], [-5.19, 1.23, 50.87], [-3.43, 2.24, 49.62], [-5.19, 3.25, 46.92], [-5.19, 1.23, 45.66], [-3.43, 2.24, 44.41], [-5.19, 3.25, 41.71], [-5.19, 1.23, 40.45], [-3.43, 2.24, 39.2], [-5.13, 3.24, 36.48], [-5.17, 1.22, 35.24], [-3.46, 2.2, 33.91], [-6.94, 0.21, 57.32], [-6.94, -1.82, 56.05], [-5.19, -0.8, 54.8], [-6.94, 0.22, 52.13], [-6.94, -1.81, 50.87], [-5.19, -0.8, 49.62], [-6.94, 0.22, 46.92], [-6.94, -1.81, 45.66], [-5.19, -0.8, 44.41], [-6.94, 0.22, 41.71], [-6.94, -1.81, 40.45], [-5.19, -0.8, 39.2], [-6.95, 0.22, 36.5], [-6.95, -1.8, 35.25], [-5.17, -0.85, 34.01], [-3.44, 0.21, 57.32], [-3.44, -1.82, 56.05], [-1.69, -0.8, 54.8], [-3.43, 0.22, 52.13], [-3.44, -1.81, 50.87], [-1.68, -0.8, 49.62], [-3.43, 0.22, 46.92], [-3.44, -1.81, 45.66], [-1.68, -0.8, 44.41], [-3.43, 0.22, 41.71], [-3.44, -1.81, 40.45], [-1.68, -0.8, 39.2], [-3.41, 0.25, 36.48], [-3.42, -1.8, 35.28], [-1.74, -0.79, 33.9], [-10.44, -5.86, 57.32], [-3.44, 4.25, 56.05], [-12.19, -0.8, 54.8], [-10.44, -5.85, 52.13], [-3.44, 4.26, 50.87], [-12.19, -0.8, 49.62], [-10.44, -5.85, 46.92], [-3.44, 4.26, 45.66], [-12.19, -0.8, 44.41], [-10.44, -5.85, 41.71], [-3.44, 4.26, 40.45], [-12.19, -0.8, 39.2], [-10.44, -5.86, 36.39], [-3.44, 4.26, 35.14], [-12.19, -0.8, 33.88], [-10.44, 0.21, 57.32], [-10.44, -1.82, 56.05], [-8.69, -0.8, 54.8], [-10.44, 0.22, 52.13], [-10.44, -1.81, 50.87], [-8.69, -0.8, 49.62], [-10.44, 0.22, 46.92], [-10.44, -1.81, 45.66], [-8.69, -0.8, 44.41], [-10.44, 0.22, 41.71], [-10.44, -1.81, 40.45], [-8.69, -0.8, 39.2], [-10.46, 0.21, 36.44], [-10.46, -1.81, 35.2], [-8.7, -0.79, 33.99], [-12.19, -2.83, 57.32], [-1.69, 1.22, 56.05], [-10.44, -3.84, 54.8], [-12.19, -2.81, 52.13], [-1.68, 1.23, 50.87], [-10.44, -3.83, 49.62], [-12.19, -2.81, 46.92], [-1.68, 1.23, 45.66], [-10.44, -3.83, 44.41], [-12.19, -2.81, 41.71], [-1.68, 1.23, 40.45], [-10.44, -3.83, 39.2], [-12.23, -2.82, 36.42], [-1.69, 1.22, 35.16], [-10.43, -3.81, 33.88], [-8.69, -2.83, 57.32], [-8.69, -4.85, 56.05], [-6.94, -3.84, 54.8], [-8.69, -2.81, 52.13], [-8.69, -4.84, 50.87], [-6.94, -3.83, 49.62], [-8.69, -2.81, 46.92], [-8.69, -4.84, 45.66], [-6.94, -3.83, 44.41], [-8.69, -2.81, 41.71], [-8.69, -4.84, 40.45], [-6.94, -3.83, 39.2], [-8.72, -2.83, 36.45], [-8.7, -4.85, 35.16], [-6.93, -3.78, 33.92]], "relaxed_positions_A": [[-1.36, 2.35, 7.0], [-5.05, 3.7, 7.0], [-13.96, -0.08, 6.68], [-11.18, 0.16, 7.01], [-13.14, -1.5, 8.85], [-1.81, -0.0, 8.89], [-6.12, 1.55, 9.02], [-7.01, 4.03, 8.89], [-3.53, 2.02, 8.78], [-6.05, -1.65, 8.9], [-8.79, 0.01, 9.02], [-9.6, -4.5, 8.88], [-10.49, -2.0, 8.78], [-10.49, 2.02, 8.89], [-1.46, 2.53, 10.92], [-4.09, -0.02, 10.91], [-4.94, 3.59, 10.95], [-0.02, 0.03, 10.94], [-8.45, 2.49, 10.95], [-11.15, 0.01, 10.95], [-8.45, -2.53, 10.91], [-6.97, -0.05, 10.83], [-13.13, -1.52, 13.0], [-1.76, 0.0, 13.0], [-6.12, 1.52, 13.0], [-7.0, 4.04, 13.0], [-3.5, 2.02, 13.0], [-6.12, -1.52, 13.0], [-8.76, 0.0, 13.0], [-9.63, -4.54, 13.0], [-10.51, -2.02, 13.0], [-7.0, -4.04, 13.0], [-1.44, 2.5, 15.09], [-4.11, 0.0, 15.09], [-4.95, 3.56, 15.09], [0.0, 0.0, 15.09], [-8.45, 2.5, 15.09], [-11.12, 0.0, 15.09], [-8.45, -2.5, 15.09], [-7.0, 0.0, 15.09], [-13.13, -1.52, 17.18], [-1.76, 0.0, 17.18], [-6.12, 1.52, 17.18], [-7.0, 4.04, 17.18], [-3.5, 2.02, 17.18], [-6.12, -1.52, 17.18], [-8.76, 0.0, 17.18], [-9.63, -4.54, 17.18], [-10.51, -2.02, 17.18], [-7.0, -4.04, 17.18], [-1.44, 2.5, 19.26], [-4.11, 0.0, 19.26], [-4.95, 3.56, 19.26], [0.0, 0.0, 19.26], [-8.45, 2.5, 19.26], [-11.12, 0.0, 19.26], [-8.45, -2.5, 19.26], [-7.0, 0.0, 19.26], [-13.13, -1.52, 21.35], [-1.76, 0.0, 21.35], [-6.12, 1.52, 21.35], [-7.0, 4.04, 21.35], [-3.5, 2.02, 21.35], [-6.12, -1.52, 21.35], [-8.76, 0.0, 21.35], [-9.63, -4.54, 21.35], [-10.51, -2.02, 21.35], [-7.0, -4.04, 21.35], [-1.44, 2.5, 23.44], [-4.11, 0.0, 23.44], [-4.95, 3.56, 23.44], [0.0, 0.0, 23.44], [-8.45, 2.5, 23.44], [-11.12, 0.0, 23.44], [-8.45, -2.5, 23.44], [-7.0, 0.0, 23.44], [-13.13, -1.52, 25.52], [-1.76, 0.0, 25.52], [-6.12, 1.52, 25.52], [-7.0, 4.04, 25.52], [-3.5, 2.02, 25.52], [-6.12, -1.52, 25.52], [-8.76, 0.0, 25.52], [-9.63, -4.54, 25.52], [-10.51, -2.02, 25.52], [-7.0, -4.04, 25.52], [-11.95, -3.56, 27.59], [-4.15, 0.02, 27.61], [-4.94, 3.55, 27.63], [-13.99, -0.04, 27.65], [-8.44, 2.5, 27.65], [-11.1, -0.02, 27.63], [-8.44, -2.47, 27.6], [-7.02, 0.03, 27.58], [-13.05, -1.63, 29.64], [-1.78, 0.01, 29.49], [-6.03, 1.69, 29.79], [-3.51, -1.97, 29.73], [-3.46, 2.04, 29.6], [-6.13, -1.52, 29.65], [-8.91, -0.01, 29.77], [-9.62, -4.52, 29.49], [-10.52, -2.05, 29.63], [-7.04, -4.03, 29.68], [-4.04, 0.22, 31.63], [-8.46, 2.43, 31.63], [-8.61, -2.49, 31.63], [-6.98, -0.0, 31.52], [-5.17, -2.83, 57.38], [-8.68, 1.21, 56.11], [-6.93, 2.23, 54.86], [-5.17, -2.82, 52.19], [-8.67, 1.22, 50.93], [-6.92, 2.23, 49.68], [-5.17, -2.82, 46.98], [-8.67, 1.22, 45.72], [-6.92, 2.23, 44.47], [-5.17, -2.82, 41.77], [-8.67, 1.22, 40.51], [-6.92, 2.23, 39.26], [-5.2, -2.84, 36.5], [-8.69, 1.23, 35.21], [-6.91, 2.27, 33.99], [-5.17, 3.24, 57.38], [-5.17, 1.21, 56.11], [-3.42, 2.23, 54.86], [-5.17, 3.25, 52.19], [-5.17, 1.22, 50.93], [-3.42, 2.23, 49.68], [-5.17, 3.25, 46.98], [-5.17, 1.22, 45.72], [-3.42, 2.23, 44.47], [-5.17, 3.25, 41.77], [-5.17, 1.22, 40.51], [-3.42, 2.23, 39.26], [-5.13, 3.23, 36.5], [-5.16, 1.21, 35.24], [-3.45, 2.2, 33.92], [-6.93, 0.2, 57.38], [-6.93, -1.82, 56.11], [-5.17, -0.81, 54.86], [-6.92, 0.22, 52.19], [-6.92, -1.81, 50.93], [-5.17, -0.8, 49.68], [-6.92, 0.22, 46.98], [-6.92, -1.81, 45.72], [-5.17, -0.8, 44.47], [-6.92, 0.22, 41.77], [-6.92, -1.81, 40.51], [-5.17, -0.8, 39.26], [-6.95, 0.21, 36.49], [-6.95, -1.8, 35.23], [-5.15, -0.85, 33.98], [-3.42, 0.2, 57.38], [-3.42, -1.82, 56.11], [-1.67, -0.81, 54.86], [-3.42, 0.22, 52.19], [-3.42, -1.81, 50.93], [-1.67, -0.8, 49.68], [-3.42, 0.22, 46.98], [-3.42, -1.81, 45.72], [-1.67, -0.8, 44.47], [-3.42, 0.22, 41.77], [-3.42, -1.81, 40.51], [-1.67, -0.8, 39.26], [-3.42, 0.24, 36.5], [-3.43, -1.82, 35.31], [-1.74, -0.8, 33.93], [-10.43, -5.86, 57.38], [-3.42, 4.25, 56.11], [-12.18, -0.81, 54.86], [-10.42, -5.85, 52.19], [-3.42, 4.26, 50.93], [-12.18, -0.8, 49.68], [-10.42, -5.85, 46.98], [-3.42, 4.26, 45.72], [-12.18, -0.8, 44.47], [-10.42, -5.85, 41.77], [-3.42, 4.26, 40.51], [-12.18, -0.8, 39.26], [-10.43, -5.87, 36.41], [-3.44, 4.26, 35.17], [-12.19, -0.81, 33.89], [-10.43, 0.2, 57.38], [-10.43, -1.82, 56.11], [-8.68, -0.81, 54.86], [-10.42, 0.22, 52.19], [-10.43, -1.81, 50.93], [-8.67, -0.8, 49.68], [-10.42, 0.22, 46.98], [-10.43, -1.81, 45.72], [-8.67, -0.8, 44.47], [-10.42, 0.22, 41.77], [-10.43, -1.81, 40.51], [-8.67, -0.8, 39.26], [-10.46, 0.2, 36.44], [-10.46, -1.81, 35.22], [-8.69, -0.8, 33.93], [-12.18, -2.83, 57.38], [-1.67, 1.21, 56.11], [-10.43, -3.84, 54.86], [-12.18, -2.82, 52.19], [-1.67, 1.22, 50.93], [-10.42, -3.83, 49.68], [-12.18, -2.82, 46.98], [-1.67, 1.22, 45.72], [-10.42, -3.83, 44.47], [-12.18, -2.82, 41.77], [-1.67, 1.22, 40.51], [-10.42, -3.83, 39.26], [-12.25, -2.84, 36.45], [-1.7, 1.21, 35.19], [-10.42, -3.82, 33.9], [-8.68, -2.83, 57.38], [-8.68, -4.85, 56.11], [-6.93, -3.84, 54.86], [-8.67, -2.82, 52.19], [-8.67, -4.84, 50.93], [-6.92, -3.83, 49.68], [-8.67, -2.82, 46.98], [-8.67, -4.84, 45.72], [-6.92, -3.83, 44.47], [-8.67, -2.82, 41.77], [-8.67, -4.84, 40.51], [-6.92, -3.83, 39.26], [-8.7, -2.82, 36.45], [-8.69, -4.85, 35.18], [-6.95, -3.77, 33.89]], "largest_force_eV_per_A": 0.028}, "notes_on_the_results": {"warnings": ["CaAgP's bare levels, and so the dipole, are those of its partly filled plane, and may be far from a real surface's. So may the line-up, where the crystals hardly bond.", "In r²SCAN's narrower gaps the two crystals' bands overlap, so charge that passes between them may make the offsets too small."]}, "run_times": ["structure search with the learned potential PET-MAD and D3 (228 atoms): 440 s on 16 vCPUs (AMD EPYC).", "r²SCAN+rVV10 potentials and edges of a bulk crystal in our DFT code, 2 runs (3 to 9 atoms): 4 to 7 s each on 16 vCPUs (AMD EPYC).", "HSE06 band edges of a bulk crystal in our DFT code, 2 runs (3 to 9 atoms): 6 to 9 s each on 16 vCPUs (AMD EPYC, Intel Xeon).", "r²SCAN+rVV10 relaxation of a slab in our DFT code, 3 runs (108 to 228 atoms): 113 to 2,853 s each on 16 vCPUs (Intel Xeon).", "r²SCAN+rVV10 single point of a slab in our DFT code, 3 runs (108 to 228 atoms): 96 to 596 s each on 16 vCPUs (Intel Xeon)."]}